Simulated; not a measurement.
{"series": "Reactions at a model of boron's hydroxyl (silica, as B(OH)(OSiH3)2), at its H–OB(OSiH3)2: exchange", "what_changes": "the molecule", "about": "These values are gathered from the members' own records, and the series may have further members that aren't given here. A pair of members is compared in the methods that have both. The methods disagree on it if two put it in opposite orders, each by more than any stated margin, and it's otherwise too close to tell if one is within that margin. Signs are counted likewise. A percentage is null where the mean size is within the margin. Agreement between methods doesn't show that they're right.", "quantities": [{"quantity": "the reaction's enthalpy at 298 K, in kJ/mol", "methods_and_checks": ["Single points in def2-TZVPD in PySCF, on ωB97X-D3(BJ) structures (or in a few cases ωB97X-V's) that the learned potential OrbMol-v2 proposed, with harmonic thermal terms. Each is one reaction of free molecules in the gas, which was listed by rule, and the pair may react faster in another way. Against measurements on small molecules, ωB97M-V missed three of our five marks. Its reaction enthalpies are off by 7 kJ/mol on average (8%) in 27 cases with no transition metal, which passed, and by 20 (24%) in 14 with one, which missed. Its 16 rates of abstraction are off threefold on average, which passed. Its 12 other rates are off twentyfold, and their changes between like cases by 106%, which missed. The worst are its only two of transition metals: Ti(NMe2)4 with NH3 is ten million times too slow, for no known reason, and Fe(CO)4 with H2, which changes spin, 20,000 times too fast. Its 20 activation energies are off by 7 kJ/mol (42%), which missed. In that order CCSD(T), which lacks that Ti case, is off by 6%, 16%, elevenfold, eightfold and 21%. Four more cases have no calculated rate. Nearly all the rates are of silanes and germanes, and none is of Mo, W, Ru, Rh or Ir, nor of an exchange between centres, a silylation, an addition to an oxo or a transfer of O. The second reactant is a small molecule that stands for one site of a surface, and its other groups only cap the bonds that would go on into the solid. It's free in the gas, so it lacks the solid's stiffness, crowding and neighbouring sites, and a cap that bends round and binds can set a value or a trend. Each molecule is taken as a monomer, though some dimerise, as many of Al's do. No site's model was checked against a measurement on a surface. So a small difference between two sites may be chance."], "members": [{"member": "Al(CH3)3 + B(OH)(OSiH3)2 → Al(OB(OSiH3)2)(CH3)2 + CH4", "note": "In the product the new group has bent back and binds the metal again (Al–O 2.02 Å, order 0.40), which lowers its enthalpy and entropy. A surface may not allow that, unless it's by a neighbouring group of the site itself. Its own record has other doubts.", "ωB97M-V": -175.1, "PW6B95-D3(BJ)": -180.5, "PBE0-D3(BJ)": -170.0, "r²SCAN-D4": -179.5}, {"member": "Al(CH3CH(CH3)O)(CH3)2 + B(OH)(OSiH3)2 → Al(OB(OSiH3)2)(CH3)2 + CH3CH(CH3)OH", "note": "In the product the new group has bent back and binds the metal again (Al–O 2.02 Å, order 0.40), which lowers its enthalpy and entropy. A surface may not allow that, unless it's by a neighbouring group of the site itself.", "ωB97M-V": -28.3, "PW6B95-D3(BJ)": -31.7, "PBE0-D3(BJ)": -29.0, "r²SCAN-D4": -28.8}, {"member": "Al(CH3CH(CH3)O)(CH3)2 + B(OH)(OSiH3)2 → Al(OB(OSiH3)2)(CH3CH(CH3)O)(CH3) + CH4", "note": "In the product the new group has bent back and binds the metal again (Al–O 2.01 Å, order 0.42), which lowers its enthalpy and entropy. A surface may not allow that, unless it's by a neighbouring group of the site itself. Its own record has other doubts.", "ωB97M-V": -171.1, "PW6B95-D3(BJ)": -178.0, "PBE0-D3(BJ)": -165.9, "r²SCAN-D4": -174.9}, {"member": "Hf(CH3)2Cp2 + B(OH)(OSiH3)2 → Hf(OB(OSiH3)2)(CH3)2Cp + CpH (Cp is cyclopentadienyl, C5H5)", "note": "Its own record has doubts.", "ωB97M-V": 7.7, "PW6B95-D3(BJ)": 13.7, "PBE0-D3(BJ)": 8.9, "r²SCAN-D4": 2.3}, {"member": "Hf(CH3)2Cp2 + B(OH)(OSiH3)2 → Hf(OB(OSiH3)2)(CH3)Cp2 + CH4 (Cp is cyclopentadienyl, C5H5)", "ωB97M-V": -184.4, "PW6B95-D3(BJ)": -191.9, "PBE0-D3(BJ)": -179.9, "r²SCAN-D4": -185.2}, {"member": "Hf(CH3O)(MeCp)2(CH3) + B(OH)(OSiH3)2 → Hf(OB(OSiH3)2)(CH3O)(MeCp)(CH3) + MeCpH (MeCp is methylcyclopentadienyl, C6H7)", "note": "Its own record has doubts.", "ωB97M-V": -13.4, "PW6B95-D3(BJ)": -9.3, "PBE0-D3(BJ)": -13.6, "r²SCAN-D4": -19.3}, {"member": "Hf(CH3O)(MeCp)2(CH3) + B(OH)(OSiH3)2 → Hf(OB(OSiH3)2)(CH3O)(MeCp)2 + CH4 (MeCp is methylcyclopentadienyl, C6H7)", "ωB97M-V": -182.0, "PW6B95-D3(BJ)": -184.1, "PBE0-D3(BJ)": -176.9, "r²SCAN-D4": -185.5}, {"member": "Hf(CH3O)(MeCp)2(CH3) + B(OH)(OSiH3)2 → Hf(OB(OSiH3)2)(MeCp)2(CH3) + CH3OH (MeCp is methylcyclopentadienyl, C6H7)", "note": "Its own record has doubts.", "ωB97M-V": -25.9, "PW6B95-D3(BJ)": -24.9, "PBE0-D3(BJ)": -24.8, "r²SCAN-D4": -21.0}, {"member": "Hf(CH3O)3Cp + B(OH)(OSiH3)2 → Hf(OB(OSiH3)2)(CH3O)2Cp + CH3OH (Cp is cyclopentadienyl, C5H5)", "note": "Its own record has doubts.", "ωB97M-V": -15.7, "PW6B95-D3(BJ)": -17.1, "PBE0-D3(BJ)": -14.5, "r²SCAN-D4": -11.0}, {"member": "Hf(CH3O)3Cp + B(OH)(OSiH3)2 → Hf(OB(OSiH3)2)(CH3O)3 + CpH (Cp is cyclopentadienyl, C5H5)", "note": "Its own record has doubts.", "ωB97M-V": -1.5, "PW6B95-D3(BJ)": 1.6, "PBE0-D3(BJ)": 0.9, "r²SCAN-D4": -2.1}, {"member": "Hf(MeCp)2(CH3)2 + B(OH)(OSiH3)2 → Hf(OB(OSiH3)2)(MeCp)(CH3)2 + MeCpH (MeCp is methylcyclopentadienyl, C6H7)", "note": "Its own record has doubts.", "ωB97M-V": 3.8, "PW6B95-D3(BJ)": 7.4, "PBE0-D3(BJ)": 3.7, "r²SCAN-D4": -3.0}, {"member": "Hf(MeCp)2(CH3)2 + B(OH)(OSiH3)2 → Hf(OB(OSiH3)2)(MeCp)2(CH3) + CH4 (MeCp is methylcyclopentadienyl, C6H7)", "ωB97M-V": -195.7, "PW6B95-D3(BJ)": -199.9, "PBE0-D3(BJ)": -191.2, "r²SCAN-D4": -198.5}, {"member": "HfCl4 + B(OH)(OSiH3)2 → Hf(OB(OSiH3)2)Cl3 + HCl", "note": "In the product the new group has bent back and binds the metal again (Hf–O 2.34 Å, order 0.27), which lowers its enthalpy and entropy. A surface may not allow that, unless it's by a neighbouring group of the site itself.", "ωB97M-V": -4.3, "PW6B95-D3(BJ)": -0.4, "PBE0-D3(BJ)": 4.7, "r²SCAN-D4": 3.2}, {"member": "HfCp2Cl2 + B(OH)(OSiH3)2 → Hf(OB(OSiH3)2)Cp2Cl + HCl (Cp is cyclopentadienyl, C5H5)", "ωB97M-V": 17.1, "PW6B95-D3(BJ)": 20.9, "PBE0-D3(BJ)": 23.8, "r²SCAN-D4": 19.3}, {"member": "HfCp2Cl2 + B(OH)(OSiH3)2 → Hf(OB(OSiH3)2)CpCl2 + CpH (Cp is cyclopentadienyl, C5H5)", "note": "Its own record has doubts.", "ωB97M-V": -1.7, "PW6B95-D3(BJ)": 7.7, "PBE0-D3(BJ)": 0.2, "r²SCAN-D4": -10.9}, {"member": "HfCpCl3 + B(OH)(OSiH3)2 → Hf(OB(OSiH3)2)Cl3 + CpH (Cp is cyclopentadienyl, C5H5)", "note": "In the product the new group has bent back and binds the metal again (Hf–O 2.34 Å, order 0.27), which lowers its enthalpy and entropy. A surface may not allow that, unless it's by a neighbouring group of the site itself. Its own record has other doubts.", "ωB97M-V": 18.2, "PW6B95-D3(BJ)": 24.7, "PBE0-D3(BJ)": 24.3, "r²SCAN-D4": 13.3}, {"member": "HfCpCl3 + B(OH)(OSiH3)2 → Hf(OB(OSiH3)2)CpCl2 + HCl (Cp is cyclopentadienyl, C5H5)", "ωB97M-V": 9.3, "PW6B95-D3(BJ)": 12.2, "PBE0-D3(BJ)": 15.3, "r²SCAN-D4": 12.6}, {"member": "HfI4 + B(OH)(OSiH3)2 → Hf(OB(OSiH3)2)I3 + HI", "note": "In the product the new group has bent back and binds the metal again (Hf–O 2.34 Å, order 0.28), which lowers its enthalpy and entropy. A surface may not allow that, unless it's by a neighbouring group of the site itself.", "ωB97M-V": -21.7, "PW6B95-D3(BJ)": -11.0, "PBE0-D3(BJ)": -5.0, "r²SCAN-D4": -10.3}, {"member": "MoCl5 + B(OH)(OSiH3)2 → Mo(OB(OSiH3)2)Cl4 + HCl", "ωB97M-V": -19.8, "PW6B95-D3(BJ)": -13.2, "PBE0-D3(BJ)": -9.3, "r²SCAN-D4": -7.0}, {"member": "MoH2Cp2 + B(OH)(OSiH3)2 → MoH(OB(OSiH3)2)Cp2 + H2 (Cp is cyclopentadienyl, C5H5)", "ωB97M-V": 5.9, "PW6B95-D3(BJ)": 1.5, "PBE0-D3(BJ)": 14.9, "r²SCAN-D4": -2.3}, {"member": "MoO2Br2 + B(OH)(OSiH3)2 → MoO2(OB(OSiH3)2)Br + HBr", "ωB97M-V": 19.6, "PW6B95-D3(BJ)": 25.2, "PBE0-D3(BJ)": 27.3, "r²SCAN-D4": 23.3}, {"member": "MoOCl4 + B(OH)(OSiH3)2 → MoO(OB(OSiH3)2)Cl3 + HCl", "ωB97M-V": -14.1, "PW6B95-D3(BJ)": -7.3, "PBE0-D3(BJ)": -3.4, "r²SCAN-D4": -5.9}, {"member": "MoOF4 + B(OH)(OSiH3)2 → MoO(OB(OSiH3)2)F3 + HF", "note": "In the product the new group has bent back and binds the metal again (Mo–O 2.55 Å, order 0.12), which lowers its enthalpy and entropy. A surface may not allow that, unless it's by a neighbouring group of the site itself.", "ωB97M-V": 8.0, "PW6B95-D3(BJ)": 3.9, "PBE0-D3(BJ)": 7.3, "r²SCAN-D4": 12.8}, {"member": "Ru(C2H5)Cp(CO)2 + B(OH)(OSiH3)2 → Ru(OB(OSiH3)2)Cp(CO)2 + C2H6 (Cp is cyclopentadienyl, C5H5)", "ωB97M-V": -24.6, "PW6B95-D3(BJ)": -24.1, "PBE0-D3(BJ)": -12.2, "r²SCAN-D4": -20.6}, {"member": "Si(CH3)2(N(CH3)2)2 + B(OH)(OSiH3)2 → Si(CH3)2(N(CH3)2)(OB(OSiH3)2) + HN(CH3)2", "note": "Its own record has doubts.", "ωB97M-V": -59.3, "PW6B95-D3(BJ)": -60.7, "PBE0-D3(BJ)": -55.5, "r²SCAN-D4": -60.4}, {"member": "Si(CH3)3(N(CH3)2) + B(OH)(OSiH3)2 → Si(CH3)3(OB(OSiH3)2) + HN(CH3)2", "note": "Its own record has doubts.", "ωB97M-V": -60.1, "PW6B95-D3(BJ)": -62.3, "PBE0-D3(BJ)": -57.7, "r²SCAN-D4": -62.4}, {"member": "Si(CH3)3(NHSi(CH3)3) + B(OH)(OSiH3)2 → Si(CH3)3(OB(OSiH3)2) + Si(CH3)3(NH2)", "ωB97M-V": -45.1, "PW6B95-D3(BJ)": -44.3, "PBE0-D3(BJ)": -41.2, "r²SCAN-D4": -47.3}, {"member": "Si(CH3)3(OCH3) + B(OH)(OSiH3)2 → Si(CH3)3(OB(OSiH3)2) + CH3OH", "ωB97M-V": -10.1, "PW6B95-D3(BJ)": -11.1, "PBE0-D3(BJ)": -10.5, "r²SCAN-D4": -9.5}, {"member": "Si(OCH3)3(CH2CH2CH3) + B(OH)(OSiH3)2 → Si(OCH3)2(CH2CH2CH3)(OB(OSiH3)2) + CH3OH", "ωB97M-V": -9.2, "PW6B95-D3(BJ)": -10.2, "PBE0-D3(BJ)": -10.4, "r²SCAN-D4": -9.7}, {"member": "SiCl(CH3)3 + B(OH)(OSiH3)2 → Si(CH3)3(OB(OSiH3)2) + HCl", "ωB97M-V": -5.0, "PW6B95-D3(BJ)": -3.3, "PBE0-D3(BJ)": 1.4, "r²SCAN-D4": -3.4}, {"member": "SiCl3(CH2CH2CH3) + B(OH)(OSiH3)2 → SiCl2(CH2CH2CH3)(OB(OSiH3)2) + HCl", "note": "Its own record has doubts.", "ωB97M-V": -19.4, "PW6B95-D3(BJ)": -17.8, "PBE0-D3(BJ)": -12.8, "r²SCAN-D4": -17.2}, {"member": "WCl5 + B(OH)(OSiH3)2 → W(OB(OSiH3)2)Cl4 + HCl", "note": "Its own record has doubts.", "ωB97M-V": -25.3, "PW6B95-D3(BJ)": -18.5, "PBE0-D3(BJ)": -14.7, "r²SCAN-D4": -14.9}, {"member": "WF6 + B(OH)(OSiH3)2 → W(OB(OSiH3)2)F5 + HF", "ωB97M-V": 12.7, "PW6B95-D3(BJ)": 4.4, "PBE0-D3(BJ)": 7.5, "r²SCAN-D4": 17.4}], "agreement": {"margin": 4.0, "all methods": {"on_each_member's_sign": {"agree": 24, "disagree": 2, "too_close_to_tell": 7}, "on_each_pair's_order": {"agree": 423, "disagree": 24, "too_close_to_tell": 81}}, "PW6B95-D3(BJ) against ωB97M-V": {"on_each_member's_sign": {"agree": 26, "disagree": 0, "too_close_to_tell": 7}, "on_each_pair's_order": {"agree": 461, "disagree": 3, "too_close_to_tell": 64}, "mean_difference": 0.973, "mean_absolute_difference_as_percent_of_the_mean_size": 9.8, "mean_absolute_difference_in_changes_between_members_as_percent_of_their_mean_size": 9.2}, "PBE0-D3(BJ) against ωB97M-V": {"on_each_member's_sign": {"agree": 27, "disagree": 1, "too_close_to_tell": 5}, "on_each_pair's_order": {"agree": 453, "disagree": 8, "too_close_to_tell": 67}, "mean_difference": 4.61, "mean_absolute_difference_as_percent_of_the_mean_size": 12.0, "mean_absolute_difference_in_changes_between_members_as_percent_of_their_mean_size": 8.4}, "r²SCAN-D4 against ωB97M-V": {"on_each_member's_sign": {"agree": 26, "disagree": 0, "too_close_to_tell": 7}, "on_each_pair's_order": {"agree": 445, "disagree": 7, "too_close_to_tell": 76}, "mean_difference": 0.73, "mean_absolute_difference_as_percent_of_the_mean_size": 10.6, "mean_absolute_difference_in_changes_between_members_as_percent_of_their_mean_size": 10.3}}}, {"quantity": "the enthalpy of the fastest path's highest saddle over the free reactants at 298 K, in kJ/mol", "methods_and_checks": ["Single points in def2-TZVPD in PySCF, on ωB97X-D3(BJ) structures (or in a few cases ωB97X-V's) that the learned potential OrbMol-v2 proposed, with harmonic thermal terms. Each is one reaction of free molecules in the gas, which was listed by rule, and the pair may react faster in another way. Against measurements on small molecules, ωB97M-V missed three of our five marks. Its reaction enthalpies are off by 7 kJ/mol on average (8%) in 27 cases with no transition metal, which passed, and by 20 (24%) in 14 with one, which missed. Its 16 rates of abstraction are off threefold on average, which passed. Its 12 other rates are off twentyfold, and their changes between like cases by 106%, which missed. The worst are its only two of transition metals: Ti(NMe2)4 with NH3 is ten million times too slow, for no known reason, and Fe(CO)4 with H2, which changes spin, 20,000 times too fast. Its 20 activation energies are off by 7 kJ/mol (42%), which missed. In that order CCSD(T), which lacks that Ti case, is off by 6%, 16%, elevenfold, eightfold and 21%. Four more cases have no calculated rate. Nearly all the rates are of silanes and germanes, and none is of Mo, W, Ru, Rh or Ir, nor of an exchange between centres, a silylation, an addition to an oxo or a transfer of O. The second reactant is a small molecule that stands for one site of a surface, and its other groups only cap the bonds that would go on into the solid. It's free in the gas, so it lacks the solid's stiffness, crowding and neighbouring sites, and a cap that bends round and binds can set a value or a trend. Each molecule is taken as a monomer, though some dimerise, as many of Al's do. No site's model was checked against a measurement on a surface. So a small difference between two sites may be chance."], "members": [{"member": "Al(CH3)3 + B(OH)(OSiH3)2 → Al(OB(OSiH3)2)(CH3)2 + CH4", "note": "Its own record has doubts.", "ωB97M-V": -13.1, "PW6B95-D3(BJ)": -13.5, "PBE0-D3(BJ)": -21.5, "r²SCAN-D4": -29.6}, {"member": "Al(CH3CH(CH3)O)(CH3)2 + B(OH)(OSiH3)2 → Al(OB(OSiH3)2)(CH3)2 + CH3CH(CH3)OH", "note": "Its path has no saddle, so no barrier was found beyond the reaction's own enthalpy."}, {"member": "Al(CH3CH(CH3)O)(CH3)2 + B(OH)(OSiH3)2 → Al(OB(OSiH3)2)(CH3CH(CH3)O)(CH3) + CH4", "note": "Its own record has doubts.", "ωB97M-V": -14.2, "PW6B95-D3(BJ)": -18.6, "PBE0-D3(BJ)": -21.1, "r²SCAN-D4": -28.8}, {"member": "Hf(CH3)2Cp2 + B(OH)(OSiH3)2 → Hf(OB(OSiH3)2)(CH3)2Cp + CpH (Cp is cyclopentadienyl, C5H5)", "note": "Its own record has doubts.", "ωB97M-V": 80.4, "PW6B95-D3(BJ)": 86.8, "PBE0-D3(BJ)": 74.1, "r²SCAN-D4": 63.5}, {"member": "Hf(CH3)2Cp2 + B(OH)(OSiH3)2 → Hf(OB(OSiH3)2)(CH3)Cp2 + CH4 (Cp is cyclopentadienyl, C5H5)", "ωB97M-V": 21.3, "PW6B95-D3(BJ)": 14.8, "PBE0-D3(BJ)": 18.3, "r²SCAN-D4": 14.2}, {"member": "Hf(CH3O)(MeCp)2(CH3) + B(OH)(OSiH3)2 → Hf(OB(OSiH3)2)(CH3O)(MeCp)(CH3) + MeCpH (MeCp is methylcyclopentadienyl, C6H7)", "note": "Its own record has doubts.", "ωB97M-V": 62.0, "PW6B95-D3(BJ)": 68.1, "PBE0-D3(BJ)": 57.2, "r²SCAN-D4": 45.2}, {"member": "Hf(CH3O)(MeCp)2(CH3) + B(OH)(OSiH3)2 → Hf(OB(OSiH3)2)(CH3O)(MeCp)2 + CH4 (MeCp is methylcyclopentadienyl, C6H7)", "note": "The highest saddle is also held by another of the model's groups (O–B 1.55 Å, order 0.71). Unless that is a neighbouring group of the site itself, a surface may not offer it, so the saddle may lie too low.", "ωB97M-V": 10.8, "PW6B95-D3(BJ)": 11.1, "PBE0-D3(BJ)": 9.5, "r²SCAN-D4": 7.2}, {"member": "Hf(CH3O)(MeCp)2(CH3) + B(OH)(OSiH3)2 → Hf(OB(OSiH3)2)(MeCp)2(CH3) + CH3OH (MeCp is methylcyclopentadienyl, C6H7)", "note": "Its own record has doubts.", "ωB97M-V": -8.0, "PW6B95-D3(BJ)": -6.5, "PBE0-D3(BJ)": -6.1, "r²SCAN-D4": -8.7}, {"member": "Hf(CH3O)3Cp + B(OH)(OSiH3)2 → Hf(OB(OSiH3)2)(CH3O)2Cp + CH3OH (Cp is cyclopentadienyl, C5H5)", "note": "Its own record has doubts.", "ωB97M-V": -25.5, "PW6B95-D3(BJ)": -17.3, "PBE0-D3(BJ)": -21.3, "r²SCAN-D4": -26.9}, {"member": "Hf(CH3O)3Cp + B(OH)(OSiH3)2 → Hf(OB(OSiH3)2)(CH3O)3 + CpH (Cp is cyclopentadienyl, C5H5)", "note": "The highest saddle is also held by another of the model's groups (Hf–O 2.40 Å, order 0.20). Unless that is a neighbouring group of the site itself, a surface may not offer it, so the saddle may lie too low. Its own record has other doubts.", "ωB97M-V": 45.5, "PW6B95-D3(BJ)": 48.2, "PBE0-D3(BJ)": 43.0, "r²SCAN-D4": 31.4}, {"member": "Hf(MeCp)2(CH3)2 + B(OH)(OSiH3)2 → Hf(OB(OSiH3)2)(MeCp)(CH3)2 + MeCpH (MeCp is methylcyclopentadienyl, C6H7)", "note": "Its own record has doubts.", "ωB97M-V": 79.7, "PW6B95-D3(BJ)": 85.7, "PBE0-D3(BJ)": 72.0, "r²SCAN-D4": 61.1}, {"member": "Hf(MeCp)2(CH3)2 + B(OH)(OSiH3)2 → Hf(OB(OSiH3)2)(MeCp)2(CH3) + CH4 (MeCp is methylcyclopentadienyl, C6H7)", "ωB97M-V": 20.7, "PW6B95-D3(BJ)": 11.5, "PBE0-D3(BJ)": 17.3, "r²SCAN-D4": 14.0}, {"member": "HfCl4 + B(OH)(OSiH3)2 → Hf(OB(OSiH3)2)Cl3 + HCl", "note": "The highest saddle is also held by another of the model's groups (Hf–O 2.33 Å, order 0.29). Unless that is a neighbouring group of the site itself, a surface may not offer it, so the saddle may lie too low.", "ωB97M-V": -3.8, "PW6B95-D3(BJ)": 1.0, "PBE0-D3(BJ)": -0.7, "r²SCAN-D4": -5.6}, {"member": "HfCp2Cl2 + B(OH)(OSiH3)2 → Hf(OB(OSiH3)2)Cp2Cl + HCl (Cp is cyclopentadienyl, C5H5)", "ωB97M-V": 18.5, "PW6B95-D3(BJ)": 18.8, "PBE0-D3(BJ)": 19.6, "r²SCAN-D4": 16.9}, {"member": "HfCp2Cl2 + B(OH)(OSiH3)2 → Hf(OB(OSiH3)2)CpCl2 + CpH (Cp is cyclopentadienyl, C5H5)", "note": "Its own record has doubts.", "ωB97M-V": 70.6, "PW6B95-D3(BJ)": 76.5, "PBE0-D3(BJ)": 64.5, "r²SCAN-D4": 52.8}, {"member": "HfCpCl3 + B(OH)(OSiH3)2 → Hf(OB(OSiH3)2)Cl3 + CpH (Cp is cyclopentadienyl, C5H5)", "note": "The highest saddle is also held by another of the model's groups (Hf–O 2.35 Å, order 0.27). Unless that is a neighbouring group of the site itself, a surface may not offer it, so the saddle may lie too low. Its own record has other doubts.", "ωB97M-V": 62.6, "PW6B95-D3(BJ)": 65.5, "PBE0-D3(BJ)": 59.6, "r²SCAN-D4": 47.7}, {"member": "HfCpCl3 + B(OH)(OSiH3)2 → Hf(OB(OSiH3)2)CpCl2 + HCl (Cp is cyclopentadienyl, C5H5)", "ωB97M-V": 19.7, "PW6B95-D3(BJ)": 23.0, "PBE0-D3(BJ)": 19.6, "r²SCAN-D4": 15.9}, {"member": "HfI4 + B(OH)(OSiH3)2 → Hf(OB(OSiH3)2)I3 + HI", "note": "The highest saddle is also held by another of the model's groups (Hf–O 2.31 Å, order 0.31). Unless that is a neighbouring group of the site itself, a surface may not offer it, so the saddle may lie too low.", "ωB97M-V": 1.9, "PW6B95-D3(BJ)": 2.9, "PBE0-D3(BJ)": 6.1, "r²SCAN-D4": 6.6}, {"member": "MoCl5 + B(OH)(OSiH3)2 → Mo(OB(OSiH3)2)Cl4 + HCl", "ωB97M-V": 22.9, "PW6B95-D3(BJ)": 25.2, "PBE0-D3(BJ)": 20.5, "r²SCAN-D4": 14.6}, {"member": "MoH2Cp2 + B(OH)(OSiH3)2 → MoH(OB(OSiH3)2)Cp2 + H2 (Cp is cyclopentadienyl, C5H5)", "ωB97M-V": 167.9, "PW6B95-D3(BJ)": 161.7, "PBE0-D3(BJ)": 173.1, "r²SCAN-D4": 158.8}, {"member": "MoO2Br2 + B(OH)(OSiH3)2 → MoO2(OB(OSiH3)2)Br + HBr", "note": "The highest saddle is also held by another of the model's groups (Mo–O 2.49 Å, order 0.12). Unless that is a neighbouring group of the site itself, a surface may not offer it, so the saddle may lie too low.", "ωB97M-V": 52.2, "PW6B95-D3(BJ)": 55.8, "PBE0-D3(BJ)": 51.4, "r²SCAN-D4": 46.0}, {"member": "MoOCl4 + B(OH)(OSiH3)2 → MoO(OB(OSiH3)2)Cl3 + HCl", "ωB97M-V": 23.3, "PW6B95-D3(BJ)": 28.2, "PBE0-D3(BJ)": 22.7, "r²SCAN-D4": 17.4}, {"member": "MoOF4 + B(OH)(OSiH3)2 → MoO(OB(OSiH3)2)F3 + HF", "ωB97M-V": 27.1, "PW6B95-D3(BJ)": 29.8, "PBE0-D3(BJ)": 26.6, "r²SCAN-D4": 21.9}, {"member": "Si(CH3)2(N(CH3)2)2 + B(OH)(OSiH3)2 → Si(CH3)2(N(CH3)2)(OB(OSiH3)2) + HN(CH3)2", "note": "Its own record has doubts.", "ωB97M-V": 39.1, "PW6B95-D3(BJ)": 41.8, "PBE0-D3(BJ)": 45.8, "r²SCAN-D4": 40.7}, {"member": "Si(CH3)3(N(CH3)2) + B(OH)(OSiH3)2 → Si(CH3)3(OB(OSiH3)2) + HN(CH3)2", "note": "Its own record has doubts.", "ωB97M-V": 36.3, "PW6B95-D3(BJ)": 40.0, "PBE0-D3(BJ)": 37.8, "r²SCAN-D4": 34.4}, {"member": "Si(CH3)3(NHSi(CH3)3) + B(OH)(OSiH3)2 → Si(CH3)3(OB(OSiH3)2) + Si(CH3)3(NH2)", "ωB97M-V": 69.5, "PW6B95-D3(BJ)": 70.5, "PBE0-D3(BJ)": 69.0, "r²SCAN-D4": 68.3}, {"member": "Si(CH3)3(OCH3) + B(OH)(OSiH3)2 → Si(CH3)3(OB(OSiH3)2) + CH3OH", "ωB97M-V": 103.4, "PW6B95-D3(BJ)": 106.5, "PBE0-D3(BJ)": 104.0, "r²SCAN-D4": 101.2}, {"member": "Si(OCH3)3(CH2CH2CH3) + B(OH)(OSiH3)2 → Si(OCH3)2(CH2CH2CH3)(OB(OSiH3)2) + CH3OH", "ωB97M-V": 79.0, "PW6B95-D3(BJ)": 82.2, "PBE0-D3(BJ)": 78.9, "r²SCAN-D4": 74.3}, {"member": "SiCl(CH3)3 + B(OH)(OSiH3)2 → Si(CH3)3(OB(OSiH3)2) + HCl", "ωB97M-V": 119.9, "PW6B95-D3(BJ)": 121.1, "PBE0-D3(BJ)": 120.4, "r²SCAN-D4": 119.1}, {"member": "SiCl3(CH2CH2CH3) + B(OH)(OSiH3)2 → SiCl2(CH2CH2CH3)(OB(OSiH3)2) + HCl", "note": "Its own record has doubts.", "ωB97M-V": 90.7, "PW6B95-D3(BJ)": 89.1, "PBE0-D3(BJ)": 89.1, "r²SCAN-D4": 88.9}, {"member": "WCl5 + B(OH)(OSiH3)2 → W(OB(OSiH3)2)Cl4 + HCl", "note": "Its own record has doubts.", "ωB97M-V": 9.5, "PW6B95-D3(BJ)": 13.9, "PBE0-D3(BJ)": 8.8, "r²SCAN-D4": 4.4}, {"member": "WF6 + B(OH)(OSiH3)2 → W(OB(OSiH3)2)F5 + HF", "ωB97M-V": 79.3, "PW6B95-D3(BJ)": 77.3, "PBE0-D3(BJ)": 80.2, "r²SCAN-D4": 71.6}], "agreement": {"margin": 4.0, "all methods": {"on_each_member's_sign": {"agree": 29, "disagree": 0, "too_close_to_tell": 2}, "on_each_pair's_order": {"agree": 417, "disagree": 7, "too_close_to_tell": 41}}, "PW6B95-D3(BJ) against ωB97M-V": {"on_each_member's_sign": {"agree": 29, "disagree": 0, "too_close_to_tell": 2}, "on_each_pair's_order": {"agree": 429, "disagree": 0, "too_close_to_tell": 36}, "mean_difference": 1.67, "mean_absolute_difference_as_percent_of_the_mean_size": 7.6, "mean_absolute_difference_in_changes_between_members_as_percent_of_their_mean_size": 8.9}, "PBE0-D3(BJ) against ωB97M-V": {"on_each_member's_sign": {"agree": 29, "disagree": 0, "too_close_to_tell": 2}, "on_each_pair's_order": {"agree": 432, "disagree": 0, "too_close_to_tell": 33}, "mean_difference": -0.994, "mean_absolute_difference_as_percent_of_the_mean_size": 6.1, "mean_absolute_difference_in_changes_between_members_as_percent_of_their_mean_size": 8.6}, "r²SCAN-D4 against ωB97M-V": {"on_each_member's_sign": {"agree": 29, "disagree": 0, "too_close_to_tell": 2}, "on_each_pair's_order": {"agree": 426, "disagree": 3, "too_close_to_tell": 36}, "mean_difference": -6.8, "mean_absolute_difference_as_percent_of_the_mean_size": 15.1, "mean_absolute_difference_in_changes_between_members_as_percent_of_their_mean_size": 14.6}}}]}